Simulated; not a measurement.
{"material": "P6/mmm YGa₂(10-11) on F-43m InSb(110)", "family": "metals on semiconductors and insulators", "design": {"substrate": "InSb", "film": "YGa2", "fit": 1}, "method": "One abrupt interface between two stoichiometric slabs in vacuum, at 0 K, with the film strained to the substrate. Indices are on the axes of each space group's standard setting. Each crystal was relaxed beforehand in r²SCAN+rVV10 in VASP. The learned potential PET-MAD ranked its faces and endings, and with D3 chose the arrangement, and but for magnetic metals and some other magnets set the film's thinning and inner displacements and each slab's far face, which DFT holds as they are. r²SCAN+rVV10 in our DFT code (PAW, 480 eV, dipole correction) relaxed up to 6 Å on each side of the interface, and the same atoms of each slab alone, for up to three pairs of endings. The values are those of the pair with the highest work of separation less the cost of its two cuts, which is the potential's less what the bare slabs gain in DFT. Band edges are those of the unstrained bulk crystals in HSE06, plus any spin–orbit shift from r²SCAN in VASP, lined up by the atoms' potentials in each slab's middle, and followed to the interface along any field there.", "check_against_measurements": {"summary": "The barriers were compared with published measurements on 249 pairs, whatever face was measured and with a pair's two barriers related by its measured gap, and were 0.45 eV off for electrons and 0.53 for holes (root mean square), with the largest misses on wide gaps. Their differences between two substrates under one metal beat predicting none, though for electrons only narrowly without the gaps of over 5 eV, but those between two metals on one substrate didn't: they were 0.44 eV off against 0.38, though 70% of those measured at 0.2 eV or more had the right sign. The works were compared with those of 62 pairs, mostly from liquid drops on ceramics or glass and then raised by 28% (the median by which the solid metals' calculated surface energies exceed their liquids' measured surface tensions), and were 0.76 J/m² too high on average, most of all on nitrides, SiC and diamond, and their differences were worse than predicting none (1.04 against 0.54 J/m²). The dipole is unchecked. Where two metals' barriers were calculated to differ by 0.65 eV or more, the measured difference was typically a third of that, so a ranking of metals is the calculation's, and may not hold in real contacts. The 25 electron barriers that were calculated at 0.6 eV or less, with 1.5 eV or more for holes, were 0.5 eV too low on average. About a fifth of the library was added after this comparison: most of its magnets, ordered alloys and semimetals, every crystal of over 24 atoms, and those with Pr, Nd or a noble gas. Eleven electron barriers with those metals, seven of them Cr's, were then 0.77 eV off, or 0.43 without Cr on BN, which was 2.2 eV too low. Three more were stopped unfinished.", "properties": {"electron barrier": {"bar": "missed, with an error in a change of substrate of 0.63 eV, against a bar of 0.40 and 1.31 for predicting no change", "least_change_taken_as_resolved": "0.65 eV"}, "hole barrier": {"bar": "missed, with an error in a change of substrate of 0.80 eV, against a bar of 0.40 and 1.71 for predicting no change", "least_change_taken_as_resolved": "0.8 eV"}}, "failed": {"a barrier's change between two metals on one substrate": "an error of 0.44 eV, against a bar of 0.40 and 0.38 for predicting no change", "work of separation": "an error in a change of 1.04 J/m², against a bar of 0.45 and 0.54 for predicting no change"}}, "known_limit": "Against measurements of liquid metals on crystals with a gap, this method's works of separation did worse than predicting no change. They are those of ideal, clean faces, and can be many times the measured ones, above all on diamond, SiC and nitrides. Our DFT code often warns that a k-mesh, which is shifted off Γ, lacks the crystal's symmetry. For 107 bulk crystals with that warning, the HSE06 gaps were within 0.1 eV of VASP's. Its effect on the slabs is untested.", "warnings": ["Nothing tests how far the two crystals would react in time, or whether this interface could be grown. Other faces, endings or oxygen contents can give very different values."], "caution": "Some of these results are doubtful; see the notes after them.", "substrate": {"formula": "InSb", "space_group": "F-43m", "lattice_lengths_A": [6.528, 6.528, 6.528], "face": "(110)", "cells_in_the_ending": 1, "outer_planes_before_relaxing": "InSb, InSb at 2.3 Å", "on_the_relaxed_bare_face": "each element's outermost atom lies at a depth of 0.0 Å for Sb and 0.8 Å for In", "hse06_gap_eV": 0.09, "r2scan_rvv10_gap_without_spin_orbit_coupling_eV": 0.09, "spin_orbit_coupling_included": true, "bare_ionisation_energy_eV": 4.59, "bare_electron_affinity_eV": 4.5}, "film": {"formula": "YGa2", "space_group": "P6/mmm", "lattice_lengths_A": [4.164, 4.164, 4.111], "face": "(10-11)", "cells_in_the_ending": 1, "outer_planes_before_relaxing": "Ga, Y at 0.5 Å, Ga at 0.9 Å, Ga at 2.7 Å", "on_the_relaxed_bare_face": "each element's outermost atom lies at a depth of 0.0 Å for Ga and 0.4 Å for Y", "note": "The lattice lengths are the unstrained crystal's, and the bare levels the strained film's.", "bare_work_function_eV": 4.12}, "fit": "4 cells of YGa₂(10-11) on 3 of InSb(110), with [1-210] along [1-1-2], in 90.4 Å² and 120 atoms; the film is strained by +3.4% and −4.0% in the plane and +0.7% along its normal", "values": {"electron_barrier_eV": -0.42, "hole_barrier_eV": 0.51, "work_of_separation_J_per_m2": 1.17, "shortest_distance_across_A": 2.67, "interface_dipole_eV": 0.04}, "standard_errors": {"electron_barrier_eV": 0.42, "hole_barrier_eV": 0.42, "interface_dipole_eV": 0.42}, "definitions": {"electron_barrier_eV": "The substrate's conduction edge less the Fermi level.", "hole_barrier_eV": "The Fermi level less the substrate's valence edge.", "work_of_separation_J_per_m2": "The energy to part the interface into two relaxed slabs, with the film still strained.", "shortest_distance_across_A": "The shortest distance between an atom of the substrate and one of the film.", "interface_dipole_eV": "How far joining raises the film's levels against the substrate's, from where a common vacuum level puts them.", "standard_errors": "Rough allowances for tied endings, a field in a slab, charge in r²SCAN's bands or a semimetal's gap on the k-mesh. They aren't statistical, and leave out the method's own error."}, "search": ["the learned potential PET-MAD, with D3's dispersion, relaxed 32 placings, and has a work of separation of 1.22 J/m² for this one", "InSb ends, before relaxing and in one cell of its face, in InSb, InSb at 2.3 Å", "YGa₂ ends, before relaxing and in one cell of its face, in Ga, Y at 0.5 Å, Ga at 0.9 Å, Ga at 2.7 Å"], "other_endings": [], "bonding": "shortest distance across 2.67 Å (Ga–Sb, the film's atom first); contacts within 1.17 times their covalent radii and 0.7 Å of both atoms' shortest: Ga–Sb 4.4 per nm² at 2.67–2.83 Å, Ga–In 5.5 per nm² at 2.69–2.94 Å, Y–In 2.2 per nm² at 2.99–3.47 Å, Y–Sb 5.5 per nm² at 3.14–3.37 Å", "structure": {"cell_A": [[4.616, 6.528, 0.0], [-9.231, 6.528, 0.0], [0.0, 0.0, 48.0]], "symbols": "In Sb In Sb In Sb In Sb In Sb In Sb In Sb In Sb In Sb In Sb In Sb In Sb In Sb In Sb In Sb In Sb In Sb In Sb In Sb In Sb In Sb In Sb In Sb In Sb In Sb In Sb In Sb In Sb In Sb In Sb Ga Y Ga Ga Y Ga Ga Y Ga Ga Y Ga Ga Y Ga Ga Y Ga Ga Y Ga Ga Y Ga Ga Y Ga Ga Y Ga Ga Y Ga Ga Y Ga Ga Y Ga Ga Y Ga Ga Y Ga Ga Y Ga Ga Y Ga Ga Y Ga Ga Y Ga Ga Y Ga", "substrate_atoms": 60, "positions_from_the_learned_potential_A": [[-2.31, 10.26, 7.45], [-4.62, 11.63, 6.63], [-4.61, 6.47, 9.13], [-2.3, 8.11, 9.23], [-2.31, 9.79, 11.5], [-4.62, 11.42, 11.5], [-4.62, 6.53, 13.81], [-2.31, 8.16, 13.81], [-2.31, 9.79, 16.12], [-4.62, 11.42, 16.12], [-4.62, 6.53, 18.43], [-2.31, 8.16, 18.43], [-2.31, 9.79, 20.73], [-4.62, 11.42, 20.73], [-4.62, 6.53, 23.04], [-2.31, 8.16, 23.04], [-2.35, 9.74, 25.34], [-4.66, 11.36, 25.35], [-4.78, 6.32, 27.49], [-2.32, 7.95, 27.63], [2.3, 3.73, 7.45], [0.0, 5.1, 6.63], [-4.61, 13.0, 9.13], [-6.92, 8.11, 9.23], [2.31, 3.26, 11.5], [-0.0, 4.9, 11.5], [0.0, 0.0, 13.81], [-6.92, 8.16, 13.81], [-6.92, 9.79, 16.12], [-0.0, 4.9, 16.12], [0.0, 0.0, 18.43], [-6.92, 8.16, 18.43], [2.31, 3.26, 20.73], [-0.0, 4.9, 20.73], [0.0, 0.0, 23.04], [-6.92, 8.16, 23.04], [2.25, 3.19, 25.39], [0.07, 4.98, 25.38], [-4.5, 12.56, 27.86], [-6.87, 8.25, 27.85], [-2.31, 3.73, 7.45], [-4.62, 5.1, 6.63], [0.01, 6.47, 9.13], [2.31, 8.11, 9.23], [-2.31, 3.26, 11.5], [-4.62, 4.9, 11.5], [0.0, 6.53, 13.81], [-2.31, 1.63, 13.81], [-2.31, 3.26, 16.12], [-4.62, 4.9, 16.12], [0.0, 6.53, 18.43], [2.31, 8.16, 18.43], [-2.31, 3.26, 20.73], [-4.62, 4.9, 20.73], [0.0, 6.53, 23.04], [-2.31, 1.63, 23.04], [-2.22, 3.34, 25.3], [-4.64, 4.78, 25.21], [0.05, 6.22, 27.92], [-2.59, 3.15, 28.19], [-1.01, 2.11, 41.37], [0.75, 8.21, 40.96], [3.45, 6.3, 40.72], [-3.41, 3.81, 38.73], [-0.65, 1.85, 38.26], [0.87, 8.13, 37.88], [2.12, 7.24, 36.04], [-3.3, 3.73, 35.57], [-0.65, 1.85, 35.1], [-8.56, 7.42, 33.36], [2.14, 7.19, 32.85], [-3.25, 3.67, 32.44], [-1.81, 2.62, 30.81], [-2.78, 5.77, 30.17], [2.36, 7.1, 29.28], [-2.16, 10.27, 41.37], [-5.02, 9.84, 40.96], [-2.32, 7.93, 40.72], [-4.56, 11.97, 38.73], [-1.8, 10.01, 38.26], [-4.9, 9.76, 37.88], [-3.65, 8.87, 36.04], [-4.45, 11.89, 35.57], [-1.8, 10.01, 35.1], [-0.59, 9.15, 33.25], [-3.63, 8.89, 32.87], [-4.35, 11.81, 32.33], [-3.3, 11.16, 30.12], [0.65, 1.04, 30.37], [-3.39, 8.76, 29.94], [1.3, 5.37, 41.37], [-1.56, 4.95, 40.96], [1.14, 3.03, 40.72], [-1.1, 7.07, 38.73], [1.66, 5.12, 38.26], [-1.44, 4.86, 37.88], [-0.19, 3.98, 36.04], [-0.99, 6.99, 35.57], [1.66, 5.12, 35.1], [2.98, 4.24, 33.3], [-0.15, 3.97, 32.85], [-0.9, 6.94, 32.45], [0.44, 5.98, 30.67], [-0.45, 9.02, 30.14], [-0.06, 3.82, 29.45], [-4.47, 7.0, 41.37], [-7.33, 6.58, 40.96], [-4.63, 4.67, 40.72], [-6.87, 8.7, 38.73], [-4.11, 6.75, 38.26], [-7.21, 6.49, 37.88], [-5.96, 5.61, 36.04], [-6.76, 8.63, 35.57], [-4.11, 6.75, 35.1], [-2.87, 5.87, 33.26], [-5.97, 5.59, 32.84], [-6.71, 8.61, 32.43], [-5.43, 7.65, 30.62], [2.89, 4.14, 30.12], [-5.6, 5.33, 29.87]], "relaxed_positions_A": [[-2.31, 10.26, 7.45], [-4.62, 11.63, 6.63], [-4.61, 6.47, 9.13], [-2.3, 8.11, 9.23], [-2.31, 9.79, 11.5], [-4.62, 11.42, 11.5], [-4.62, 6.53, 13.81], [-2.31, 8.16, 13.81], [-2.31, 9.79, 16.12], [-4.62, 11.42, 16.12], [-4.62, 6.53, 18.43], [-2.31, 8.16, 18.43], [-2.31, 9.79, 20.73], [-4.62, 11.42, 20.73], [-4.62, 6.53, 23.04], [-2.31, 8.16, 23.04], [-2.33, 9.73, 25.35], [-4.66, 11.34, 25.33], [-4.81, 6.37, 27.52], [-2.32, 7.94, 27.62], [2.3, 3.73, 7.45], [0.0, 5.1, 6.63], [-4.61, 13.0, 9.13], [-6.92, 8.11, 9.23], [2.31, 3.26, 11.5], [0.0, 4.9, 11.5], [0.0, 0.0, 13.81], [-6.92, 8.16, 13.81], [-6.92, 9.79, 16.12], [0.0, 4.9, 16.12], [0.0, 0.0, 18.43], [-6.92, 8.16, 18.43], [2.31, 3.26, 20.73], [0.0, 4.9, 20.73], [0.0, 0.0, 23.04], [-6.92, 8.16, 23.04], [2.22, 3.19, 25.39], [0.07, 5.01, 25.38], [-4.39, 12.47, 27.88], [-6.9, 8.27, 27.8], [-2.31, 3.73, 7.45], [-4.62, 5.1, 6.63], [0.01, 6.47, 9.13], [2.31, 8.11, 9.23], [-2.31, 3.26, 11.5], [-4.62, 4.9, 11.5], [0.0, 6.53, 13.81], [-2.31, 1.63, 13.81], [-2.31, 3.26, 16.12], [-4.62, 4.9, 16.12], [0.0, 6.53, 18.43], [2.31, 8.16, 18.43], [-2.31, 3.26, 20.73], [-4.62, 4.9, 20.73], [0.0, 6.53, 23.04], [-2.31, 1.63, 23.04], [-2.2, 3.33, 25.32], [-4.62, 4.79, 25.23], [0.08, 6.23, 27.94], [-2.48, 3.07, 28.21], [-1.05, 2.14, 41.39], [0.71, 8.24, 40.98], [3.41, 6.33, 40.75], [-3.45, 3.84, 38.76], [-0.69, 1.88, 38.29], [0.82, 8.15, 37.9], [2.08, 7.27, 36.07], [-3.34, 3.76, 35.6], [-0.69, 1.88, 35.13], [-8.58, 7.43, 33.38], [2.13, 7.19, 32.86], [-3.31, 3.71, 32.45], [-1.86, 2.66, 30.86], [-2.79, 5.79, 30.18], [2.36, 7.07, 29.4], [-2.2, 10.3, 41.39], [-5.06, 9.87, 40.98], [-2.36, 7.96, 40.75], [-4.61, 12.0, 38.76], [-1.84, 10.04, 38.29], [-4.94, 9.79, 37.9], [-3.69, 8.9, 36.07], [-4.5, 11.92, 35.6], [-1.84, 10.04, 35.13], [-0.54, 9.12, 33.36], [-3.64, 8.91, 32.88], [-4.41, 11.86, 32.32], [-3.25, 11.13, 30.23], [0.62, 1.07, 30.34], [-3.4, 8.76, 29.92], [1.26, 5.4, 41.39], [-1.6, 4.98, 40.98], [1.1, 3.06, 40.75], [-1.15, 7.1, 38.76], [1.62, 5.14, 38.29], [-1.48, 4.89, 37.9], [-0.23, 4.01, 36.07], [-1.04, 7.02, 35.6], [1.62, 5.15, 35.13], [2.96, 4.24, 33.33], [-0.16, 3.98, 32.86], [-0.98, 6.99, 32.45], [0.38, 6.04, 30.69], [-0.45, 9.05, 30.15], [-0.08, 3.86, 29.48], [-4.51, 7.03, 41.39], [-7.37, 6.61, 40.98], [-4.67, 4.7, 40.75], [-6.91, 8.73, 38.76], [-4.15, 6.78, 38.29], [-7.25, 6.52, 37.9], [-6.0, 5.64, 36.07], [-6.8, 8.65, 35.6], [-4.15, 6.78, 35.13], [-2.86, 5.87, 33.33], [-5.99, 5.62, 32.89], [-6.74, 8.64, 32.43], [-5.41, 7.63, 30.68], [2.9, 4.12, 30.12], [-5.6, 5.35, 29.88]], "largest_force_eV_per_A": 0.02}, "notes_on_the_results": {"warnings": ["r²SCAN inverts InSb's bands, at least with spin–orbit coupling, so its shifts are those of its p and s levels at Γ, which were told apart once beforehand. Its edges are less sure for that.", "The Fermi level has reached r²SCAN's own conduction band, whose carriers hold it back, so the barriers are less sure. The edges are read just behind the relaxed atoms.", "A negative barrier's size isn't reliable, since the edges were corrected after the charge had settled, and the k-mesh misses the band's extremum. It means that there is little or no barrier, and that the other is about the gap.", "The joined cell has rearranged, moving an atom of Sb in InSb by 1.6 Å, and another search could end elsewhere.", "The crystals have begun to react or mix, and the values include that. These atoms have lost at least half of their shortest bonds to their own crystal, and are bonded to the other: 1 Sb of InSb (from In to Ga)."]}, "run_times": ["structure search with the learned potential PET-MAD and D3 (120 atoms): 153 s on 16 vCPUs (AMD EPYC).", "r²SCAN+rVV10 potentials and edges of a bulk crystal in our DFT code (2 atoms): 5 s on 16 vCPUs (AMD EPYC).", "HSE06 band edges of a bulk crystal in our DFT code (2 atoms): 6 s on 16 vCPUs (AMD EPYC).", "r²SCAN+rVV10 relaxation of a slab in our DFT code, 3 runs (60 to 120 atoms): 67 to 300 s each on 16 vCPUs (AMD EPYC, Intel Xeon).", "r²SCAN+rVV10 single point of a slab in our DFT code (120 atoms): 149 s on 60 vCPUs (AMD EPYC).", "r²SCAN+rVV10 single point of a slab in our DFT code, 2 runs (60 atoms): 47 to 134 s each on 16 vCPUs (AMD EPYC)."]}